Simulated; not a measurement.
{"series": "The slip by 1/6[1 1 -2] on (1 1 1), in the glide set in zinc-blende InAs, by normal strain", "what_changes": "the normal strain", "about": "These values are gathered from the members' own records, and the series may have further members that aren't given here. A pair of members is compared in the methods that have both. The methods disagree on it if two put it in opposite orders, each by more than any stated margin, and it's otherwise too close to tell if one is within that margin. Signs are counted likewise. A percentage is null where the mean size is within the margin. Agreement between methods doesn't show that they're right.", "quantities": [{"quantity": "the highest energy on the straight path, in mJ/m²", "methods_and_checks": [{"for": ["−3% of normal strain", "+3% of normal strain"], "about": "r²SCAN relaxed a member in the DFT code, with plane waves and PAW, and any other functional is a single point on that structure, scaled to its own volume but for HSE06 and TASK. The strain lies along the normal, with the plane's lattice held. Every functional's energy is at r²SCAN's constant normal stress, and counts the work done against that, which is most of the strain's effect, so their agreement on it says little. The energy of slip hasn't been checked against measurements. The effect of strain or of carriers hasn't been checked against measurements."}, {"for": ["none"], "about": "r²SCAN relaxed a member in the DFT code, with plane waves and PAW, and any other functional is a single point on that structure, scaled to its own volume but for HSE06 and TASK. The energy of slip hasn't been checked against measurements."}], "members": [{"member": "−3% of normal strain", "note": "In HSE06 the DFT code warned of gap_may_close. That is a numerical caution on a cell with little or no gap, and not a finding.", "r2SCAN": 1151.0, "HSE06": 1159.0, "PBEsol": 1147.0, "LDA": 1210.0}, {"member": "none", "note": "In HSE06 the DFT code warned of gap_may_close. That is a numerical caution on a cell with little or no gap, and not a finding.", "r2SCAN": 1044.0, "HSE06": 1054.0, "PBEsol": 1031.0, "LDA": 1094.0}, {"member": "+3% of normal strain", "note": "In HSE06 the DFT code warned of gap_may_close. That is a numerical caution on a cell with little or no gap, and not a finding.", "r2SCAN": 954.0, "HSE06": 972.0, "PBEsol": 931.0, "LDA": 992.0}], "agreement": {"margin": 5.0, "all methods": {"on_each_member's_sign": {"agree": 3, "disagree": 0}, "on_each_pair's_order": {"agree": 3, "disagree": 0}}, "HSE06 against r2SCAN": {"on_each_member's_sign": {"agree": 3, "disagree": 0}, "on_each_pair's_order": {"agree": 3, "disagree": 0}, "mean_difference": 12.0, "mean_absolute_difference_as_percent_of_the_mean_size": 1.1, "mean_absolute_difference_in_changes_between_members_as_percent_of_their_mean_size": 5.1}, "PBEsol against r2SCAN": {"on_each_member's_sign": {"agree": 3, "disagree": 0}, "on_each_pair's_order": {"agree": 3, "disagree": 0}, "mean_difference": -13.3, "mean_absolute_difference_as_percent_of_the_mean_size": 1.3, "mean_absolute_difference_in_changes_between_members_as_percent_of_their_mean_size": 9.6}, "LDA against r2SCAN": {"on_each_member's_sign": {"agree": 3, "disagree": 0}, "on_each_pair's_order": {"agree": 3, "disagree": 0}, "mean_difference": 49.0, "mean_absolute_difference_as_percent_of_the_mean_size": 4.7, "mean_absolute_difference_in_changes_between_members_as_percent_of_their_mean_size": 10.7}}}]}